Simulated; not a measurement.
{"material": "amorphous As₃₃Ge₉Si₉S₃₉.₇Se₉.₃", "family": "chalcogenide glasses", "design": {"Ge": 9, "As": 33, "Sb": 0, "Si": 9, "Ga": 0, "chalcogens": {"S": 81, "Se": 19}}, "nominal_atomic_percent": {"As": 33, "Ge": 9, "Si": 9, "S": 39.69, "Se": 9.31}, "method": "One small cell of this glass, which a learned potential quenched from the melt. r²SCAN-D3 in the DFT code relaxed the atoms without spin, in a cell whose volume the potential had set, and HSE06 was run on the result. A gap lies between a cell's highest filled and lowest empty levels at Γ. The gap without tail states leaves about four orbitals per hundred atoms out of each band. The formation energy is from the elements' crystals, with no correction. The quench is many orders of magnitude faster than any real melt's, and the glass has no hydrogen or pores, so a deposited film may be denser or lighter. This composition may crystallise or unmix when it is really melted. In tests r²SCAN-D3 lowered the potential's resting cells by 20 to 75 meV/atom, so the potential's structures are approximate.", "check_against_measurements": "None of these values has been checked against measurements.", "atoms_in_the_cell": {"As": 26, "Ge": 7, "S": 31, "Se": 8, "Si": 7}, "shows_crystalline_order": false, "formation_energy_ev_per_atom": -0.205, "r2scan_gap_ev": 0.669, "r2scan_gap_without_tail_states_ev": 1.943, "hse06_gap_ev": 0.943, "hse06_gap_without_tail_states_ev": 2.454, "relaxation": {"converged": true, "steps": 12, "energy_change_ev": -1.606, "largest_force_left_ev_per_angstrom": 0.042}, "structure_from_the_learned_potential": {"cubic_cell_side_angstrom": 13.192, "positions_angstrom": {"As": [[0.185, 5.811, 8.082], [1.045, 0.504, 1.127], [12.47, 12.233, 5.984], [9.463, 10.973, 4.453], [4.524, 1.414, 1.087], [11.715, 10.056, 5.059], [11.522, 7.288, 10.3], [11.131, 9.094, 7.256], [3.14, 10.409, 9.971], [7.524, 11.489, 10.598], [2.199, 6.921, 9.048], [12.145, 10.613, 10.906], [2.625, 8.14, 6.979], [10.321, 0.007, 5.088], [2.322, 10.061, 12.338], [8.091, 13.013, 12.555], [12.107, 8.581, 12.322], [3.068, 3.529, 12.341], [2.916, 12.592, 7.414], [11.555, 12.317, 12.644], [9.126, 7.949, 10.15], [1.324, 9.206, 8.794], [10.992, 0.549, 2.782], [9.734, 10.38, 10.115], [8.326, 10.526, 6.64], [0.127, 1.302, 3.345]], "Ge": [[6.376, 4.398, 6.721], [6.951, 9.532, 11.923], [9.373, 3.882, 5.06], [9.844, 4.135, 0.992], [11.375, 4.875, 10.829], [12.542, 4.619, 5.194], [0.683, 8.297, 4.172]], "S": [[10.196, 11.177, 7.987], [9.528, 4.157, 9.747], [11.303, 6.503, 5.168], [8.006, 4.145, 12.887], [5.814, 10.207, 0.541], [6.967, 6.074, 5.32], [9.047, 8.408, 6.783], [7.863, 2.774, 6.493], [4.419, 3.635, 5.925], [5.0, 4.685, 11.914], [1.973, 1.411, 6.974], [2.236, 12.444, 9.58], [1.234, 4.806, 6.317], [9.714, 6.157, 1.988], [5.703, 8.811, 3.603], [5.32, 8.202, 11.114], [1.152, 8.121, 12.266], [8.707, 8.225, 12.342], [9.58, 1.218, 11.563], [0.742, 12.553, 4.313], [6.248, 5.417, 8.747], [3.489, 3.428, 9.221], [9.587, 11.574, 0.319], [3.844, 1.396, 12.129], [6.74, 2.217, 10.115], [11.326, 2.994, 6.04], [12.532, 7.968, 2.274], [3.578, 6.499, 4.304], [12.811, 4.537, 2.972], [3.901, 7.224, 0.962], [2.289, 9.576, 2.939]], "Se": [[11.874, 4.047, 12.991], [0.036, 3.981, 9.626], [13.075, 11.538, 1.123], [3.105, 12.88, 2.027], [5.112, 0.404, 7.712], [3.221, 3.395, 1.554], [4.996, 8.529, 7.159], [9.439, 2.454, 2.732]], "Si": [[11.555, 6.282, 3.036], [4.344, 8.889, 12.895], [5.323, 7.414, 5.174], [5.426, 3.898, 9.992], [3.848, 2.28, 7.46], [3.796, 8.118, 2.911], [8.445, 2.987, 11.156]]}}, "structure_relaxed_by_dft": {"cubic_cell_side_angstrom": 13.192, "positions_angstrom": {"As": [[0.156, 5.929, 8.193], [1.047, 0.691, 1.271], [12.456, 12.337, 6.092], [9.718, 10.675, 4.584], [4.549, 1.457, 1.134], [11.976, 9.99, 5.364], [11.449, 7.408, 10.552], [11.283, 8.876, 7.489], [3.24, 10.547, 9.981], [7.311, 11.508, 10.326], [2.323, 6.9, 8.929], [12.442, 10.659, 10.72], [2.606, 8.233, 6.891], [10.274, 13.057, 5.075], [2.254, 10.148, 12.32], [8.12, 13.001, 12.215], [12.196, 8.855, 12.387], [3.01, 3.492, 12.316], [2.772, 12.532, 7.353], [11.832, 12.501, 12.314], [9.068, 8.039, 10.399], [1.505, 9.223, 8.841], [11.06, 0.471, 2.804], [9.717, 10.483, 10.399], [8.513, 10.388, 6.75], [0.138, 1.306, 3.538]], "Ge": [[6.316, 4.412, 6.646], [6.776, 9.716, 11.863], [9.327, 3.939, 5.162], [9.846, 3.882, 1.025], [11.341, 4.951, 11.025], [12.511, 4.512, 5.293], [0.778, 8.196, 4.144]], "S": [[10.428, 10.91, 8.22], [9.508, 4.334, 9.826], [11.316, 6.43, 5.137], [7.953, 3.778, 13.003], [5.586, 10.449, 0.427], [6.904, 6.013, 5.181], [9.142, 8.251, 6.927], [7.887, 2.87, 6.649], [4.419, 3.532, 5.827], [4.806, 4.87, 11.757], [1.901, 1.393, 6.854], [2.064, 12.452, 9.512], [1.159, 4.811, 6.47], [9.807, 5.963, 1.888], [5.798, 8.807, 3.536], [5.234, 8.246, 11.11], [1.171, 8.176, 12.247], [8.482, 8.428, 12.564], [9.497, 1.124, 10.983], [0.587, 12.425, 4.285], [6.071, 5.485, 8.607], [3.446, 3.18, 9.188], [9.826, 11.793, 13.177], [3.806, 1.373, 12.189], [6.633, 2.332, 10.126], [11.228, 2.952, 6.136], [12.595, 7.885, 2.265], [3.534, 6.548, 4.253], [12.873, 4.425, 3.067], [3.993, 7.261, 0.957], [2.335, 9.627, 3.033]], "Se": [[11.808, 3.575, 12.952], [0.079, 4.183, 9.868], [13.061, 11.767, 1.047], [3.106, 13.019, 2.14], [5.034, 0.258, 7.493], [3.309, 3.5, 1.529], [4.993, 8.584, 7.054], [9.424, 2.318, 2.831]], "Si": [[11.632, 6.184, 3.004], [4.235, 8.956, 12.871], [5.313, 7.437, 5.1], [5.29, 3.988, 9.902], [3.819, 2.16, 7.336], [3.847, 8.177, 2.876], [8.435, 2.984, 11.057]]}}, "run_times": ["a learned potential's quench at 0.5 K/ps in LAMMPS, 4 melts to a run, 4 runs (399 to 401 atoms): 6,368 to 6,732 s each on 4 vCPUs (AMD EPYC).", "a learned potential's quench of 6 small cells in LAMMPS (78 atoms): 198 s on 4 vCPUs (AMD EPYC).", "r²SCAN-D3 relaxation, 6 runs (78 to 80 atoms): 105 to 546 s each on 16 vCPUs (AMD EPYC).", "r²SCAN-D3 single point, 6 runs (78 to 80 atoms): 7 to 18 s each on 16 vCPUs (AMD EPYC, Intel Xeon).", "HSE06 single point, 6 runs (78 to 80 atoms): 19 to 57 s each on 16 vCPUs (AMD EPYC, Intel Xeon)."]}